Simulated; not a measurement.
{"material": "I4/mmm TiGa₃(112) on I-42m NiSi₃P₄(100)", "family": "metals on semiconductors and insulators", "design": {"substrate": "NiSi3P4", "film": "TiGa3", "fit": 1}, "method": "One abrupt interface between two stoichiometric slabs in vacuum, at 0 K, with the film strained to the substrate. Indices are on the axes of each space group's standard setting. Each crystal was relaxed beforehand in r²SCAN+rVV10 in VASP. The learned potential PET-MAD ranked its faces and endings, and with D3 chose the arrangement, and but for magnetic metals and some other magnets set the film's thinning and inner displacements and each slab's far face, which DFT holds as they are. r²SCAN+rVV10 in our DFT code (PAW, 480 eV, dipole correction) relaxed up to 6 Å on each side of the interface, and the same atoms of each slab alone, for up to three pairs of endings. The values are those of the pair with the highest work of separation less the cost of its two cuts, which is the potential's less what the bare slabs gain in DFT. Band edges are those of the unstrained bulk crystals in HSE06, plus any spin–orbit shift from r²SCAN in VASP, lined up by the atoms' potentials in each slab's middle, and followed to the interface along any field there.", "check_against_measurements": {"summary": "The barriers were compared with published measurements on 249 pairs, whatever face was measured and with a pair's two barriers related by its measured gap, and were 0.45 eV off for electrons and 0.53 for holes (root mean square), with the largest misses on wide gaps. Their differences between two substrates under one metal beat predicting none, though for electrons only narrowly without the gaps of over 5 eV, but those between two metals on one substrate didn't: they were 0.44 eV off against 0.38, though 70% of those measured at 0.2 eV or more had the right sign. The works were compared with those of 62 pairs, mostly from liquid drops on ceramics or glass and then raised by 28% (the median by which the solid metals' calculated surface energies exceed their liquids' measured surface tensions), and were 0.76 J/m² too high on average, most of all on nitrides, SiC and diamond, and their differences were worse than predicting none (1.04 against 0.54 J/m²). The dipole is unchecked. Where two metals' barriers were calculated to differ by 0.65 eV or more, the measured difference was typically a third of that, so a ranking of metals is the calculation's, and may not hold in real contacts. The 25 electron barriers that were calculated at 0.6 eV or less, with 1.5 eV or more for holes, were 0.5 eV too low on average. About a fifth of the library was added after this comparison: most of its magnets, ordered alloys and semimetals, every crystal of over 24 atoms, and those with Pr, Nd or a noble gas. Eleven electron barriers with those metals, seven of them Cr's, were then 0.77 eV off, or 0.43 without Cr on BN, which was 2.2 eV too low. Three more were stopped unfinished.", "properties": {"electron barrier": {"bar": "missed, with an error in a change of substrate of 0.63 eV, against a bar of 0.40 and 1.31 for predicting no change", "least_change_taken_as_resolved": "0.65 eV"}, "hole barrier": {"bar": "missed, with an error in a change of substrate of 0.80 eV, against a bar of 0.40 and 1.71 for predicting no change", "least_change_taken_as_resolved": "0.8 eV"}}, "failed": {"a barrier's change between two metals on one substrate": "an error of 0.44 eV, against a bar of 0.40 and 0.38 for predicting no change", "work of separation": "an error in a change of 1.04 J/m², against a bar of 0.45 and 0.54 for predicting no change"}}, "warnings": ["Nothing tests how far the two crystals would react in time, or whether this interface could be grown. Other faces, endings or oxygen contents can give very different values."], "caution": "Some of these results are doubtful; see the notes after them.", "substrate": {"formula": "NiSi3P4", "space_group": "I-42m", "lattice_lengths_A": [5.155, 5.155, 10.338], "face": "(100)", "cells_in_the_ending": 1, "outer_planes_before_relaxing": "P₂, NiSi₃ at 1.3 Å, P₄ at 2.6 Å (the cut goes through a plane of P₄, and leaves it partly filled, with P₂)", "on_the_relaxed_bare_face": "each element's outermost atom lies at a depth of 0.0 Å for P, 1.1 Å for Si and 1.3 Å for Ni", "hse06_gap_eV": 0.91, "r2scan_rvv10_gap_without_spin_orbit_coupling_eV": 0.42, "spin_orbit_coupling_included": false, "bare_ionisation_energy_eV": 5.66, "bare_electron_affinity_eV": 4.75}, "film": {"formula": "TiGa3", "space_group": "I4/mmm", "lattice_lengths_A": [3.751, 3.751, 8.709], "face": "(112)", "cells_in_the_ending": 1, "outer_planes_before_relaxing": "TiGa₃, TiGa₃ at 2.3 Å", "on_the_relaxed_bare_face": "each element's outermost atom lies at a depth of 0.0 Å for Ga and 0.4 Å for Ti", "note": "The lattice lengths are the unstrained crystal's, and the bare levels the strained film's.", "bare_work_function_eV": 4.18}, "fit": "2 cells of TiGa₃(112) on 1 of NiSi₃P₄(100), with [11-1] along [010], in 53.3 Å² and 120 atoms; the film is strained by +1.1% and −2.5% in the plane and +0.4% along its normal", "values": {"electron_barrier_eV": 0.52, "hole_barrier_eV": 0.4, "work_of_separation_J_per_m2": 1.8, "shortest_distance_across_A": 2.37, "interface_dipole_eV": -1.08}, "standard_errors": {"work_of_separation_J_per_m2": 0.1, "electron_barrier_eV": 0.2, "hole_barrier_eV": 0.2, "interface_dipole_eV": 0.25}, "definitions": {"electron_barrier_eV": "The substrate's conduction edge less the Fermi level.", "hole_barrier_eV": "The Fermi level less the substrate's valence edge.", "work_of_separation_J_per_m2": "The energy to part the interface into two relaxed slabs, with the film still strained.", "shortest_distance_across_A": "The shortest distance between an atom of the substrate and one of the film.", "interface_dipole_eV": "How far joining raises the film's levels against the substrate's, from where a common vacuum level puts them.", "standard_errors": "Rough allowances for tied endings, a field in a slab, charge in r²SCAN's bands or a semimetal's gap on the k-mesh. They aren't statistical, and leave out the method's own error."}, "search": ["the learned potential PET-MAD, with D3's dispersion, relaxed 30 placings of 2 pairs of endings, and has a work of separation of 1.94 J/m² for this one", "NiSi₃P₄ ends, before relaxing and in one cell of its face, in P₂, NiSi₃ at 1.3 Å, P₄ at 2.6 Å (the cut goes through a plane of P₄, and leaves it partly filled, with P₂)", "TiGa₃ ends, before relaxing and in one cell of its face, in TiGa₃, TiGa₃ at 2.3 Å"], "other_endings": ["in the same DFT with NiSi₃P₄ ending in another arrangement of the same planes, which ranks 0.04 J/m² behind: electron barrier 0.53 eV, hole barrier 0.38 eV, dipole −0.78 eV and work of separation 1.59 J/m², with a bare ionisation energy of 5.35 eV for NiSi₃P₄ and Ti–P nearest across (its joined cell's furthest atom, of P, moved 0.81 Å; less sure, for charge in r²SCAN's own bands, states deep in a bare slab's gap and a rearranged bare slab)", "another pair of endings ties with the first, in this ranking or in the potential's alone, so its values could have come first"], "bonding": "shortest distance across 2.37 Å (Ti–P, the film's atom first); contacts within 1.17 times their covalent radii and 0.7 Å of both atoms' shortest: Ti–P 3.8 per nm² at 2.37–2.45 Å, Ga–P 5.6 per nm² at 2.42–2.47 Å, Ga–Si 3.8 per nm² at 2.53–2.55 Å, Ga–Ni 3.8 per nm² at 2.65–2.70 Å, Ti–Si 1.9 per nm² at 2.95 Å", "structure": {"cell_A": [[5.155, 0.0, 0.0], [0.0, 10.338, 0.0], [0.0, 0.0, 50.4]], "symbols": "P P Ni Si Si Si P P P P Ni Si Si Si P P P P Ni Si Si Si P P P P Ni Si Si Si P P P P Ni Si Si Si P P P P Ni Si Si Si P P P P Ni Si Si Si P P P P Ni Si Si Si P P P P Ni Si Si Si P P Ti Ga Ga Ga Ti Ga Ga Ga Ti Ga Ga Ga Ti Ga Ga Ga Ti Ga Ga Ga Ti Ga Ga Ga Ti Ga Ga Ga Ti Ga Ga Ga Ti Ga Ga Ga Ti Ga Ga Ga Ti Ga Ga Ga Ti Ga Ga Ga", "substrate_atoms": 72, "positions_from_the_learned_potential_A": [[0.66, 3.82, 7.27], [4.31, 2.11, 7.29], [4.63, 0.56, 8.78], [4.82, 5.4, 8.64], [2.99, 7.22, 8.22], [2.53, 2.88, 8.45], [3.95, 8.95, 9.56], [1.31, 1.27, 9.58], [3.64, 4.07, 10.05], [1.39, 6.36, 9.77], [2.43, 5.26, 11.34], [2.65, 10.29, 10.88], [5.05, 2.52, 10.92], [0.14, 7.8, 10.98], [1.21, 3.82, 12.29], [3.9, 6.49, 12.27], [1.3, 9.16, 12.34], [3.89, 1.19, 12.33], [0.0, 0.0, 13.58], [0.0, 5.17, 13.58], [2.58, 7.75, 13.58], [2.58, 2.58, 13.58], [3.91, 9.11, 14.83], [1.25, 1.23, 14.83], [3.82, 3.94, 14.92], [1.33, 6.4, 14.92], [2.58, 5.17, 16.16], [2.58, 0.0, 16.16], [5.15, 2.58, 16.16], [0.0, 7.75, 16.16], [1.33, 3.94, 17.41], [3.82, 6.4, 17.41], [1.25, 9.11, 17.49], [3.91, 1.23, 17.49], [0.0, 0.0, 18.74], [5.15, 5.17, 18.74], [2.58, 7.75, 18.74], [2.58, 2.58, 18.74], [3.91, 9.11, 19.98], [1.25, 1.23, 19.98], [3.82, 3.94, 20.07], [1.33, 6.4, 20.07], [2.58, 5.17, 21.32], [2.58, 0.0, 21.32], [0.0, 2.58, 21.32], [0.0, 7.75, 21.32], [1.33, 3.94, 22.56], [3.82, 6.4, 22.56], [1.25, 9.11, 22.65], [3.91, 1.23, 22.65], [0.0, 0.0, 23.89], [0.0, 5.17, 23.89], [2.58, 7.75, 23.89], [2.58, 2.58, 23.89], [3.9, 9.1, 25.13], [1.25, 1.23, 25.11], [3.8, 3.95, 25.24], [1.34, 6.41, 25.22], [2.61, 5.24, 26.48], [2.53, 10.29, 26.46], [0.0, 2.57, 26.43], [0.02, 7.75, 26.48], [1.27, 3.99, 27.63], [3.79, 6.55, 27.77], [1.27, 9.05, 27.9], [3.98, 1.11, 27.73], [4.87, 9.97, 29.24], [5.09, 5.22, 29.07], [3.2, 8.37, 29.13], [2.45, 2.41, 28.73], [1.57, 0.7, 29.89], [3.67, 3.77, 29.96], [4.51, 2.08, 42.81], [4.86, 4.67, 43.13], [2.02, 3.32, 42.98], [2.03, 0.84, 42.99], [3.21, 4.67, 40.78], [3.1, 2.08, 40.66], [0.58, 0.79, 40.71], [0.58, 3.38, 40.7], [1.76, 2.09, 38.44], [1.76, 4.67, 38.44], [4.34, 3.38, 38.44], [4.34, 0.79, 38.44], [0.37, 4.67, 36.23], [0.33, 2.08, 36.19], [2.93, 0.79, 36.15], [2.96, 3.38, 36.22], [4.07, 2.06, 33.87], [4.18, 4.67, 34.0], [1.54, 3.39, 34.08], [1.5, 0.74, 33.92], [2.68, 4.65, 31.93], [2.34, 2.08, 31.78], [4.98, 0.85, 31.55], [0.1, 3.46, 31.79], [4.51, 7.25, 42.81], [4.86, 9.84, 43.13], [2.02, 8.49, 42.98], [2.03, 6.01, 42.99], [3.21, 9.84, 40.78], [3.1, 7.25, 40.66], [0.58, 5.96, 40.71], [0.58, 8.55, 40.7], [1.76, 7.25, 38.44], [1.76, 9.84, 38.44], [4.34, 8.55, 38.44], [4.34, 5.96, 38.44], [0.36, 9.84, 36.15], [0.33, 7.26, 36.14], [2.93, 5.98, 36.18], [2.92, 8.54, 36.12], [4.04, 7.24, 33.74], [4.14, 9.8, 33.85], [1.54, 8.52, 33.8], [1.48, 5.98, 33.94], [2.8, 9.76, 31.55], [2.62, 7.16, 31.3], [0.24, 5.98, 31.43], [0.19, 8.57, 31.47]], "relaxed_positions_A": [[0.66, 3.82, 7.27], [4.31, 2.11, 7.29], [4.63, 0.56, 8.78], [4.82, 5.4, 8.64], [2.99, 7.22, 8.22], [2.53, 2.88, 8.45], [3.95, 8.95, 9.56], [1.31, 1.27, 9.58], [3.64, 4.07, 10.05], [1.39, 6.36, 9.77], [2.43, 5.26, 11.34], [2.65, 10.29, 10.88], [5.05, 2.52, 10.92], [0.14, 7.8, 10.98], [1.21, 3.82, 12.29], [3.9, 6.49, 12.27], [1.3, 9.16, 12.34], [3.89, 1.19, 12.33], [0.0, 0.0, 13.58], [0.0, 5.17, 13.58], [2.58, 7.75, 13.58], [2.58, 2.58, 13.58], [3.91, 9.11, 14.83], [1.25, 1.23, 14.83], [3.82, 3.94, 14.92], [1.33, 6.4, 14.92], [2.58, 5.17, 16.16], [2.58, 0.0, 16.16], [5.15, 2.58, 16.16], [0.0, 7.75, 16.16], [1.33, 3.94, 17.41], [3.82, 6.4, 17.41], [1.25, 9.11, 17.49], [3.91, 1.23, 17.49], [0.0, 0.0, 18.74], [5.15, 5.17, 18.74], [2.58, 7.75, 18.74], [2.58, 2.58, 18.74], [3.91, 9.11, 19.98], [1.25, 1.23, 19.98], [3.82, 3.94, 20.07], [1.33, 6.4, 20.07], [2.58, 5.17, 21.32], [2.58, 0.0, 21.32], [0.0, 2.58, 21.32], [0.0, 7.75, 21.32], [1.33, 3.94, 22.56], [3.82, 6.4, 22.56], [1.25, 9.11, 22.65], [3.91, 1.23, 22.65], [0.0, 0.0, 23.89], [0.0, 5.17, 23.89], [2.58, 7.75, 23.89], [2.58, 2.58, 23.89], [3.92, 9.09, 25.15], [1.27, 1.21, 25.12], [3.81, 3.95, 25.24], [1.36, 6.38, 25.22], [2.62, 5.21, 26.5], [2.54, 10.28, 26.48], [0.0, 2.56, 26.42], [0.05, 7.72, 26.48], [1.27, 3.96, 27.64], [3.83, 6.51, 27.76], [1.28, 9.02, 27.92], [3.98, 1.11, 27.75], [4.88, 9.97, 29.27], [5.15, 5.22, 29.09], [3.24, 8.34, 29.14], [2.47, 2.43, 28.78], [1.57, 0.72, 29.95], [3.66, 3.84, 29.99], [4.45, 2.1, 42.9], [4.8, 4.68, 43.22], [1.96, 3.34, 43.07], [1.97, 0.86, 43.08], [3.15, 4.68, 40.87], [3.04, 2.1, 40.75], [0.52, 0.81, 40.79], [0.52, 3.39, 40.79], [1.7, 2.1, 38.52], [1.7, 4.68, 38.52], [4.28, 3.39, 38.52], [4.28, 0.81, 38.52], [0.3, 4.7, 36.3], [0.28, 2.1, 36.27], [2.88, 0.8, 36.23], [2.9, 3.4, 36.3], [4.03, 2.09, 33.94], [4.11, 4.7, 34.05], [1.49, 3.43, 34.16], [1.46, 0.78, 33.98], [2.61, 4.68, 31.95], [2.33, 2.11, 31.84], [4.96, 0.89, 31.6], [0.07, 3.49, 31.86], [4.45, 7.27, 42.9], [4.8, 9.85, 43.22], [1.96, 8.51, 43.07], [1.97, 6.02, 43.08], [3.15, 9.85, 40.87], [3.04, 7.27, 40.75], [0.52, 5.97, 40.79], [0.52, 8.56, 40.79], [1.7, 7.27, 38.52], [1.7, 9.85, 38.52], [4.28, 8.56, 38.52], [4.28, 5.98, 38.52], [0.31, 9.86, 36.24], [0.26, 7.28, 36.22], [2.88, 5.99, 36.27], [2.86, 8.56, 36.22], [4.03, 7.27, 33.79], [4.13, 9.83, 33.94], [1.53, 8.55, 33.91], [1.46, 6.02, 34.02], [2.78, 9.78, 31.67], [2.66, 7.21, 31.33], [0.23, 6.03, 31.49], [0.19, 8.63, 31.56]], "largest_force_eV_per_A": 0.025}, "notes_on_the_results": {"known_limit": "Against measurements of liquid metals on crystals with a gap, this method's works of separation did worse than predicting no change. They are those of ideal, clean faces, and can be many times the measured ones, above all on diamond, SiC and nitrides. Our DFT code often warns that a k-mesh, which is shifted off Γ, lacks the crystal's symmetry. For 107 bulk crystals with that warning, the HSE06 gaps were within 0.1 eV of VASP's. Its effect on the slabs is untested. ", "warnings": ["Alone, the slab of NiSi₃P₄ carries a field, by which its bare levels were moved 0.22 eV.", "Alone, the slab of NiSi₃P₄ has states deep in its gap, as a face that isn't fully reconstructed does. Its bare levels, the dipole and the work may therefore be far from a real surface's, and so may the line-up where the crystals hardly bond.", "The Fermi level has reached r²SCAN's own valence band, whose carriers hold it back, so the barriers are less sure. The edges are read just behind the relaxed atoms.", "Alone, the slab of NiSi₃P₄ has rearranged, moving an atom of Si by 1.2 Å, much as in the joined cell. Its bare levels are that slab's, and the work is measured against it."]}, "run_times": ["structure search with the learned potential PET-MAD and D3 (120 atoms): 402 s on 16 vCPUs (AMD EPYC).", "r²SCAN+rVV10 potentials and edges of a bulk crystal in our DFT code (8 atoms): 7 s on 16 vCPUs (Intel Xeon).", "HSE06 band edges of a bulk crystal in our DFT code (8 atoms): 8 s on 16 vCPUs (AMD EPYC).", "r²SCAN+rVV10 relaxation of a slab in our DFT code, 5 runs (48 to 120 atoms): 65 to 908 s each on 16 vCPUs (Intel Xeon).", "r²SCAN+rVV10 single point of a slab in our DFT code, 5 runs (48 to 120 atoms): 58 to 794 s each on 16 vCPUs (Intel Xeon)."]}